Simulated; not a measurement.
{"formula": "Rb5KAt6", "space_group": "C2/m", "property": "relaxed structure and formation energy", "method": {"name": "r²SCAN+rVV10", "program": "our DFT code", "known_error": "On compounds with a large volume per atom in our tests, it missed measured formation enthalpies by 0.06 eV per atom and volumes by 1.7% on average."}, "notes": ["A learned potential took the relaxation's first steps, and DFT finished it. No distortion of lower symmetry was looked for, except any that an order of spins or orbitals brings, so the crystal may be unstable against one.", "The values with spin–orbit coupling rest on a further run, with no atom moved. All the others leave it out. In our tests on six compounds, our DFT code and VASP differed by 0.01 eV per atom on average in the coupling's effect on the formation energy.", "The hull is built from a list of measured and predicted phases of these elements, in the same method. Most of those were relaxed by a learned potential and then loosely by DFT, which in a few left the potential's cell as it was.", "A label such as Rb1 counts that element's sites, in the structure's order.", "The formation energy is relative to bcc Rb, bcc K and solid At₂ (a calculated form, as the solid has never been made).", "Our list of phases has no other structure of this formula, so none was compared.", "Nearly all the compounds of At from which the hull is built are copies of like elements' compounds, so a missing competing phase is likelier than usual.", "Spin–orbit coupling, left out unless a result names it, is strong in At. In our r²SCAN tests it raised four astatides' formation energies by 0.2 eV per At atom, lowered KAtF₄'s by as much, and narrowed the astatides' gaps by up to 0.9 eV.", "Astatine has no stable isotope, so this crystal is radioactive.", "The gap in r²SCAN+rVV10 is typically 20 to 30% too narrow, by our tests.", "With spin–orbit coupling a gap in r²SCAN+rVV10 is usually too narrow, so it needn't be nearer the real one than the gap without."], "values": {"formation_energy_eV_per_atom": -1.509, "energy_above_hull_meV_per_atom": 2, "band_gap_eV": 3.53, "gap_is_direct": true, "least_direct_gap_eV": 3.53, "density_g_per_cm3": 4.67, "volume_Å3_per_atom": 51.11, "magnetic_order": "none", "formation_energy_with_spin_orbit_eV_per_atom": -1.396, "band_gap_with_spin_orbit_eV": 2.7, "least_direct_gap_with_spin_orbit_eV": 2.7, "dimensions_of_bonding": 3, "is_polar": false, "nearest_neighbours_Å": {"K–At": 3.64, "Rb–At": 3.71}, "neighbours": {"Rb1": "6 At (4 at 3.71 and 2 at 3.78 Å) [RbAt₆ octahedron]", "Rb2": "6 At (2 at 3.71, 2 at 3.72 and 2 at 3.76 Å) [RbAt₆ octahedron]", "Rb3": "6 At at 3.72 Å [RbAt₆ octahedron]", "K": "6 At (4 at 3.64 and 2 at 3.65 Å) [KAt₆ octahedron]", "At1": "1 K at 3.65 Å and 5 Rb (4 at 3.72 and 1 at 3.78 Å)", "At2": "1 K at 3.64 Å and 5 Rb (2 at 3.71, 2 at 3.72 and 1 at 3.76 Å)"}, "lowest_mixture_of_other_formulas": [{"formula": "RbAt", "space_group": "Pm-3m", "share_of_atoms": 0.75, "formation_energy_eV_per_atom": -1.516, "structure_is_by_analogy": true}, {"formula": "RbK2At3", "space_group": "P-3m1", "share_of_atoms": 0.25, "formation_energy_eV_per_atom": -1.498, "structure_is_by_analogy": true}], "energy_above_that_mixture_meV_per_atom": 2}, "structure": {"cell": {"a": 9.094, "b": 15.749, "c": 9.087, "beta": 109.5}, "sites": [["Rb", "2a", 0, 0, 0], ["Rb", "4g", 0, 0.3309, 0], ["Rb", "4h", 0, 0.1659, 0.5], ["K", "2d", 0, 0.5, 0.5], ["At", "4i", 0.2563, 0, 0.7476], ["At", "8j", 0.2449, 0.3366, 0.7453]], "relaxed_in": "r²SCAN+rVV10", "before_relaxation": {"source": "a guess, made by putting other elements into another crystal's structure, with its cell estimated from like compounds, by learned potentials and a fit to DFT's volumes", "space_group": "C2/m", "cell": {"a": 9.267, "b": 16.052, "c": 9.247, "beta": 109.49}, "sites": [["Rb", "2a", 0, 0, 0], ["Rb", "4g", 0, 0.3267, 0], ["Rb", "4h", 0, 0.1626, 0.5], ["K", "2d", 0, 0.5, 0.5], ["At", "4i", 0.263, 0, 0.7542], ["At", "8j", 0.2405, 0.338, 0.7404]]}}, "notes_on_the_results": {"notes": ["The relaxed crystal is itself among the listed phases, one built by analogy with a form of Rb₅KI₆.", "No moments survive from a start with parallel spins.", "The band gap is direct, at Γ."]}, "run_times": {"relaxation_and_ground_state": ["The learned potential PET-MAD, first guess at the structure, which DFT may not use (12 atoms): 9 s on 4 vCPUs (Intel Xeon).", "Our DFT code, r²SCAN+rVV10 single point, 2 runs (12 atoms): 46 s (18 k-points) and 2.8 min (20 k-points, spin-polarised) on 4 vCPUs (Intel Xeon).", "Our DFT code, r²SCAN+rVV10 relaxation, 2 runs (12 atoms): 56 s (4×4×4 k-mesh, 2 steps) and 7.3 min (20 k-points, 17 steps) on 16 vCPUs (Intel Xeon).", "Our DFT code, r²SCAN+rVV10 single point with band energies (12 atoms, 3×3×3 k-mesh, bands at 58 k-points): 41 s on 16 vCPUs (Intel Xeon).", "Our DFT code, r²SCAN+rVV10 single point with band energies (12 atoms, 3×3×3 k-mesh, bands at 5 k-points): 78 s on 4 vCPUs (Intel Xeon).", "Our DFT code, r²SCAN+rVV10+SOC single point with band energies, 2 runs (12 atoms, 18 k-points): 2.1 min (bands at 11 k-points) and 15 min (with a search for the band edges over many further k-points) on 16 vCPUs (Intel Xeon).", "Together these used 7.3 vCPU-hours."]}}